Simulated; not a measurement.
{"formula": "Cs2AgP2O7", "space_group": "Cc", "property": "effective masses", "method": {"name": "r²SCAN without spin–orbit coupling or phonons, as the bare bands' conductivity masses, averaged over each edge's carriers at 300 K", "program": "The DFT code and BoltzTraP2 26.3.1"}, "notes": ["A carrier's mass is the harmonic mean over directions.", "The distance to the next band is the least at one k-point, among the states within 0.1 eV of the edge.", "The moments are held in their order, which a real crystal may have lost at 300 K. Another order, even of nearly the same energy, can halve or double a heavy mass.", "Values are capped at 50 mₑ. A heavier mass is only rough, and the interpolation's noise can make it far too light.", "The remaining notes are on the crystal's structure and ground state.", "r²SCAN can choose the wrong magnetic order, or give one to a crystal that really has none."], "caution": "Some of these results are doubtful; see the notes after them.", "values": {"electron_mass_mₑ": 6.3, "electron_masses_by_direction_mₑ": {"at 12° from the normal to the ab plane": 2.3, "at 12° from a": 26, "along b": "over 50"}, "electron_density_of_states_mass_mₑ": 6.9, "effective_density_of_conduction_states_at_300_K_per_cm3": 4.6e+20, "distance_to_the_next_conduction_band_of_its_spin_eV": 0.0, "hole_mass_mₑ": 7.8, "hole_masses_by_direction_mₑ": {"at 6° from the normal to the ab plane": 3.2, "at 6° from a": 16, "along b": "over 50"}, "hole_density_of_states_mass_mₑ": 6.0, "effective_density_of_valence_states_at_300_K_per_cm3": 3.7e+20, "distance_to_the_next_valence_band_of_its_spin_eV": 0.0}, "structure": {"cell": {"a": 7.214, "b": 13.367, "c": 10.37, "beta": 109.05}, "sites": [["Cs", "4a", 0, 0.0401, 0], ["Cs", "4a", 0.1295, 0.2859, 0.6949], ["Ag", "4a", 0.0335, 0.3889, 0.1544], ["P", "4a", 0.2522, 0.208, 0.3788], ["P", "4a", 0.3897, 0.0014, 0.3518], ["O", "4a", 0.0632, 0.186, 0.4035], ["O", "4a", 0.0834, 0.4961, 0.3202], ["O", "4a", 0.2376, 0.0712, 0.7701], ["O", "4a", 0.2539, 0.2953, 0.2843], ["O", "4a", 0.3076, 0.113, 0.3], ["O", "4a", 0.4215, 0.005, 0.005], ["O", "4a", 0.4317, 0.2253, 0.5078]], "relaxed_in": "r²SCAN", "starting_structure": "a guess, made by putting other elements into another crystal's structure, and relaxing or resizing it with learned potentials"}, "ground_state": {"method": "r²SCAN", "program": "dft", "energy_above_hull_meV_per_atom": 0, "magnetic_order": "antiferromagnetic"}, "notes_on_the_results": {"notes": ["Electrons: 2.29 mₑ at 12° from the normal to the ab plane, 25.8 at 12° from a and 240 along b, with a harmonic mean of 6.27. Their density-of-states mass, with all bands and valleys, is 6.95 mₑ. At the edge's own wavevector, the next band of its spin lies 0.11 eV higher. Among the states within 0.1 eV of the edge, that vertical distance falls to zero.", "Holes: 3.24 mₑ at 6° from the normal to the ab plane, 16.3 at 6° from a and 74 along b, with a harmonic mean of 7.82. Their density-of-states mass, with all bands and valleys, is 6.00 mₑ. At the edge's own wavevector, the next band of its spin lies 0.14 eV lower. Among the states within 0.1 eV of the edge, that vertical distance falls to zero.", "The gap of these bands, 0.79 eV, is well under HSE06's, 2.14, so their edges may be other states than the real ones, or have other shapes.", "The magnetic cell is twice as large as the crystal's primitive cell. That folds the bands, so the next band can be the same one, brought from another wavevector.", "The remaining notes are on the crystal's structure and ground state.", "Without a U, the gap in r²SCAN of a compound with moments on an open d shell can be several times too narrow."], "on_the_method": {"known_error": "We have no test on magnets or on bands as narrow as its electrons' and holes', whose masses depend strongly on the functional, and whose real carriers often hop as small polarons."}}, "run_times": {"this_property": ["r²SCAN single point with band energies, 7 runs (48 atoms, 40 k-points, spin-polarised): from 83 s (bands at 22 k-points) to 6.7 min (bands at 172 k-points) on 16 vCPUs, summing to 38 min.", "BoltzTraP2, band interpolation and Boltzmann transport (48 atoms, 8 bands, 212 irreducible k-points): 3 s on 4 vCPUs (Intel Xeon).", "Together these used 10 vCPU-hours."]}}